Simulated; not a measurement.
{"formula": "Sr8Ga3", "space_group": "P-1", "property": "orbital make-up of the electronic states", "method": {"name": "r²SCAN, with Löwdin's projections of the states", "program": "our DFT code", "known_error": "In our tests on 61 crystals, our DFT code and VASP agreed within 0.05 eV on a centre and 1 point on a share nine times in ten, but another choice of orbitals often changes a share by 10 to 60% of itself, and typically moves a centre by 0.1 eV, or by 0.3 for an early metal's d and 0.7 for a metal's p."}, "notes": ["Our DFT code projects the states on free atoms' orbitals, made orthogonal by Löwdin's method, and our own script averages over energy, so counts and shares are approximate."], "caution": "Some of these results are doubtful; see the notes after them.", "values": {"filled_shells": null, "shares_at_the_fermi_level_percent": null}, "structure": {"cell": {"a": 10.074, "b": 10.035, "c": 10.122, "alpha": 69.76, "beta": 78.86, "gamma": 60.1}, "sites": [["Sr", "2i", 0.0317, 0.0968, 0.6523], ["Sr", "2i", 0.058, 0.617, 0.1126], ["Sr", "2i", 0.1315, 0.6485, 0.698], ["Sr", "2i", 0.2807, 0.0179, 0.1111], ["Sr", "2i", 0.3325, 0.1978, 0.3578], ["Sr", "2i", 0.3382, 0.2169, 0.7086], ["Sr", "2i", 0.3529, 0.7363, 0.8997], ["Sr", "2i", 0.4041, 0.5632, 0.3312], ["Ga", "1a", 0, 0, 0], ["Ga", "1g", 0, 0.5, 0.5], ["Ga", "2i", 0.3363, 0.3419, 0.9731], ["Ga", "2i", 0.3441, 0.8302, 0.5008]], "relaxed_in": "r²SCAN", "starting_structure": "a guess, made by putting other elements into a known structure and scaling its cell"}, "ground_state": {"method": "r²SCAN", "program": "our DFT code", "energy_above_hull_meV_per_atom": 34, "magnetic_order": "antiferromagnetic"}, "notes_on_the_results": {"notes": ["A run for this analysis departs from the ground state's: a moment differs by 0.22 μB. So one of the two isn't converged, or they are in different states. For that reason its figures, which follow, don't count as the crystal's values. Filled states per atom, of the shells that this analysis covers, with their centre, and in brackets their mean energies around the 10% and the 90% mark: Ga 4s, 1.7 electrons at −5.65 eV (−5.97 to −3.96); Ga 4p, 3.7 electrons at −1.03 eV (−2.17 to −0.44). Energies are from the Fermi level, and states are counted down to −17 eV. A shell may have gaps between its marks, and a little weight in a distant band can pull either one far out.", "A run for this analysis departs from the ground state's: a moment differs by 0.22 μB. So one of the two isn't converged, or they are in different states. For that reason its figures, which follow, don't count as the crystal's values. States at the Fermi level, per eV and per atom of each element: Sr 4d 0.185, Ga 4s 0.007 and Ga 4p 0.107. So the states there are 69% Sr 4d, 1% Ga 4s, 15% Ga 4p and 16% in other orbitals. The d shell of Sr is wide enough to take in part of its neighbours' states, so its share can be too high. All the states, of both spins, per eV and atom: 0.196 at the Fermi level. Below it they average 0.292 over 0.3 eV and 0.768 over 1.5 eV, and above it 0.601 and 0.967. Averaged over about 0.1 eV, the curve that gives those means has 0.547 at its own Fermi level, so the figures at the Fermi level depend much on how the states are smeared and sampled. Within 1.5 eV of the Fermi level, and averaged over about 0.1 eV, that density is highest (1.55) at −0.60 eV, and stays above half of that from −0.93 to −0.38 eV. It is lowest (0.24) at −0.25 eV.", "The remaining notes are on the crystal's structure and ground state.", "DFT often gives a metal weak moments that the real one lacks, so this one's may not be real."]}, "run_times": {"this_property": ["Our DFT code, r²SCAN single point with density of states, 4 runs (44 atoms, 48 k-points, 256-point k-mesh for the density of states, spin-polarised): 75 min to 1.8 h each on 16 vCPUs, summing to 6.4 h.", "Our DFT code, r²SCAN single point with density of states, 4 runs (44 atoms, 126 k-points, 256-point k-mesh for the density of states, spin-polarised): 86 min to 2.5 h each on 32 vCPUs (Intel Xeon), summing to 7.9 h.", "Together these used 354 vCPU-hours.", "Of these, the runs added for the analysis of the shells (methods run: r²SCAN) used 148 vCPU-hours.", "Of these, the runs added for the analysis of the Fermi level (methods run: r²SCAN) used 206 vCPU-hours.", "A calculation may also rest on runs that weren't added for it."]}}